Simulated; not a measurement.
{"formula": "MnPt5Sn", "space_group": "P4/mmm", "property": "Bader charges", "method": {"name": "r²SCAN, with Bader's analysis of the density", "program": "our DFT code", "known_error": "In our tests on over 100 crystals, our DFT code's and VASP's mean charges of an element differed by 0.01 e in the median, and by about 0.3 e at most, in perchlorates, where our DFT code's match a calculation with all the electrons."}, "notes": ["Sites are numbered by element in the order of the structure's list, and are given only where an element's atoms differ by 0.05 e or more.", "A Bader charge is not an oxidation state: in a salt it's usually smaller, and in an alloy it also counts how the atoms share the space.", "Our own script averages the atoms' charges, and gives any maximum of the density on a bond between two like atoms of a non-metal or metalloid to those atoms.", "Electrons between the atoms, as in an electride, count as an atom's unless the density has a maximum there.", "The values leave out spin–orbit coupling.", "The remaining notes are on the crystal's structure and ground state.", "r²SCAN can give a metal moments that are too large, or that the real one lacks, and can choose the wrong order."], "values": {"mean_charges_e": {"Mn": 1.14, "Pt": -0.44, "Sn": 1.07}, "charges_of_unlike_sites_e": {"Pt1": -0.37, "Pt2": -0.46}, "mean_basin_volumes_Å3": {"Mn": 9.6, "Pt": 18.5, "Sn": 15.9}}, "structure": {"cell": {"a": 3.911, "c": 7.707}, "sites": [["Mn", "1a", 0, 0, 0], ["Pt", "1c", 0.5, 0.5, 0], ["Pt", "4i", 0, 0.5, 0.2544], ["Sn", "1d", 0.5, 0.5, 0.5]], "relaxed_in": "r²SCAN", "starting_structure": "a guess, made by putting other elements into a structure that a learned potential had relaxed, and scaling its cell"}, "ground_state": {"method": "r²SCAN", "program": "our DFT code", "energy_above_hull_meV_per_atom": 34, "magnetic_order": "ferromagnetic"}, "run_times": {"this_property": ["Our DFT code, r²SCAN single point with Bader charges (7 atoms, 810 k-points, spin-polarised): 2.1 min on 4 vCPUs (AMD EPYC)."]}}